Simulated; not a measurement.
{"series": "Wet etching by OH⁻, with 3 further water molecules: MF₂ with two M′H₃ groups, one of which leaves", "what_changes": "the elements M and M′", "about": "These values are gathered from the members' own records, and the series may have further members that aren't given here. A pair of members is compared in the methods that have both. The methods disagree on it if two put it in opposite orders, each by more than any stated margin, and it's otherwise too close to tell if one is within that margin. Signs are counted likewise. A percentage is null where the mean size is within the margin. Agreement between methods doesn't show that they're right.", "quantities": [{"quantity": "the free-energy barrier at 25 °C, in kJ/mol, as the largest rise from the separate reactants, their complex or an intermediate", "methods_and_checks": ["Each cluster is a free molecule, whose name gives the bond that breaks after a dash, or as atoms 1 and 2 of its SMILES, and one step's rate isn't a film's etch rate. The functionals' values are def2-TZVPD single points by PySCF 2.15.1, in SMD water unless another continuum is named, on B3LYP-D4's structures, which a learned potential proposed, and with B3LYP-D4's vibrations. Any CCSD(T) is Psi4 1.11's DLPNO, with MP2's correction to the basis limit and ωB97M-V's solvation. The separate reactants are the cluster alone, and the etchant with its waters, each at 1 mol/L but for water, which is pure. Every method's barrier is along the path whose top is the lowest found by ωB97M-V, though it may start from a minimum beside that path, and every method's highest free energy is on that same path, which needn't be the lowest by the other methods. These calculations missed their check against measurements. ωB97M-V's barriers are 13 kJ/mol (17%) off on average for molecules in water, and order 49 of 53 clearly different pairs rightly, but its differences are about as far off as the measured ones are large. Against films' etch rates it's 27 kJ/mol (30%) off for Si, Ge and their compounds, and 44 (54%) too low for metals' oxides. It orders only 24 of 35 clear pairs of films rightly, and wrongly makes nitride faster than silica in dilute HF, and Ge slower than Si in H₂O₂.", "Water's own path also runs in such a bath, so a barrier above water's doesn't mean that this etchant slows the step."], "members": [{"member": "Si(SiH₃)F₂–SiH₃", "note": "Associative.", "ωB97M-V": 43.4, "PBE0-D3(BJ)": 41.2, "r²SCAN-D4": 40.4, "LC-ωPBE-D3(BJ)": 59.8, "CCSD(T)": 44.6, "ωB97M-V in C-PCM": 39.7}, {"member": "Si(GeH₃)F₂–GeH₃", "note": "Associative. Its record lists a doubt.", "ωB97M-V": 39.2, "PBE0-D3(BJ)": 43.9, "r²SCAN-D4": 37.9, "LC-ωPBE-D3(BJ)": 44.8, "ωB97M-V in C-PCM": 39.1}, {"member": "Ge(SiH₃)F₂–SiH₃", "note": "Associative.", "ωB97M-V": 119.6, "PBE0-D3(BJ)": 108.6, "r²SCAN-D4": 109.5, "LC-ωPBE-D3(BJ)": 125.4, "ωB97M-V in C-PCM": 117.9}, {"member": "Ge(GeH₃)F₂–GeH₃", "note": "Associative.", "ωB97M-V": 106.0, "PBE0-D3(BJ)": 96.5, "r²SCAN-D4": 94.8, "LC-ωPBE-D3(BJ)": 112.3, "ωB97M-V in C-PCM": 97.3}], "agreement": {"margin": 4.0, "all methods": {"on_each_member's_sign": {"agree": 4, "disagree": 0}, "on_each_pair's_order": {"agree": 5, "disagree": 0, "too_close_to_tell": 1}}, "PBE0-D3(BJ) against ωB97M-V": {"on_each_member's_sign": {"agree": 4, "disagree": 0}, "on_each_pair's_order": {"agree": 5, "disagree": 0, "too_close_to_tell": 1}, "mean_difference": -4.5, "mean_absolute_difference_as_percent_of_the_mean_size": 8.9, "mean_absolute_difference_in_changes_between_members_as_percent_of_their_mean_size": 17.9}, "r²SCAN-D4 against ωB97M-V": {"on_each_member's_sign": {"agree": 4, "disagree": 0}, "on_each_pair's_order": {"agree": 5, "disagree": 0, "too_close_to_tell": 1}, "mean_difference": -6.4, "mean_absolute_difference_as_percent_of_the_mean_size": 8.3, "mean_absolute_difference_in_changes_between_members_as_percent_of_their_mean_size": 12.1}, "LC-ωPBE-D3(BJ) against ωB97M-V": {"on_each_member's_sign": {"agree": 4, "disagree": 0}, "on_each_pair's_order": {"agree": 6, "disagree": 0}, "mean_difference": 8.53, "mean_absolute_difference_as_percent_of_the_mean_size": 11.1, "mean_absolute_difference_in_changes_between_members_as_percent_of_their_mean_size": 10.8}, "ωB97M-V in C-PCM against ωB97M-V": {"on_each_member's_sign": {"agree": 4, "disagree": 0}, "on_each_pair's_order": {"agree": 5, "disagree": 0, "too_close_to_tell": 1}, "mean_difference": -3.55, "mean_absolute_difference_as_percent_of_the_mean_size": 4.6, "mean_absolute_difference_in_changes_between_members_as_percent_of_their_mean_size": 9.2}}}, {"quantity": "the path's highest free energy above the separate reactants at 25 °C, in kJ/mol", "methods_and_checks": ["Each cluster is a free molecule, whose name gives the bond that breaks after a dash, or as atoms 1 and 2 of its SMILES, and one step's rate isn't a film's etch rate. The functionals' values are def2-TZVPD single points by PySCF 2.15.1, in SMD water unless another continuum is named, on B3LYP-D4's structures, which a learned potential proposed, and with B3LYP-D4's vibrations. Any CCSD(T) is Psi4 1.11's DLPNO, with MP2's correction to the basis limit and ωB97M-V's solvation. The separate reactants are the cluster alone, and the etchant with its waters, each at 1 mol/L but for water, which is pure. Every method's barrier is along the path whose top is the lowest found by ωB97M-V, though it may start from a minimum beside that path, and every method's highest free energy is on that same path, which needn't be the lowest by the other methods. These calculations missed their check against measurements. ωB97M-V's barriers are 13 kJ/mol (17%) off on average for molecules in water, and order 49 of 53 clearly different pairs rightly, but its differences are about as far off as the measured ones are large. Against films' etch rates it's 27 kJ/mol (30%) off for Si, Ge and their compounds, and 44 (54%) too low for metals' oxides. It orders only 24 of 35 clear pairs of films rightly, and wrongly makes nitride faster than silica in dilute HF, and Ge slower than Si in H₂O₂.", "Water's own path also runs in such a bath, so a barrier above water's doesn't mean that this etchant slows the step."], "members": [{"member": "Si(SiH₃)F₂–SiH₃", "ωB97M-V": 31.5, "PBE0-D3(BJ)": 37.3, "r²SCAN-D4": 28.7, "LC-ωPBE-D3(BJ)": 35.5, "CCSD(T)": 40.5, "ωB97M-V in C-PCM": 31.9}, {"member": "Si(GeH₃)F₂–GeH₃", "ωB97M-V": 39.2, "PBE0-D3(BJ)": 43.9, "r²SCAN-D4": 37.9, "LC-ωPBE-D3(BJ)": 44.5, "ωB97M-V in C-PCM": 39.1}, {"member": "Ge(SiH₃)F₂–SiH₃", "ωB97M-V": 74.4, "PBE0-D3(BJ)": 73.4, "r²SCAN-D4": 65.1, "LC-ωPBE-D3(BJ)": 86.6, "ωB97M-V in C-PCM": 71.8}, {"member": "Ge(GeH₃)F₂–GeH₃", "ωB97M-V": 64.1, "PBE0-D3(BJ)": 63.4, "r²SCAN-D4": 53.8, "LC-ωPBE-D3(BJ)": 74.4, "ωB97M-V in C-PCM": 49.1}], "agreement": {"margin": 4.0, "all methods": {"on_each_member's_sign": {"agree": 4, "disagree": 0}, "on_each_pair's_order": {"agree": 6, "disagree": 0}}, "PBE0-D3(BJ) against ωB97M-V": {"on_each_member's_sign": {"agree": 4, "disagree": 0}, "on_each_pair's_order": {"agree": 6, "disagree": 0}, "mean_difference": 2.2, "mean_absolute_difference_as_percent_of_the_mean_size": 5.8, "mean_absolute_difference_in_changes_between_members_as_percent_of_their_mean_size": 16.8}, "r²SCAN-D4 against ωB97M-V": {"on_each_member's_sign": {"agree": 4, "disagree": 0}, "on_each_pair's_order": {"agree": 6, "disagree": 0}, "mean_difference": -5.93, "mean_absolute_difference_as_percent_of_the_mean_size": 11.3, "mean_absolute_difference_in_changes_between_members_as_percent_of_their_mean_size": 21.8}, "LC-ωPBE-D3(BJ) against ωB97M-V": {"on_each_member's_sign": {"agree": 4, "disagree": 0}, "on_each_pair's_order": {"agree": 6, "disagree": 0}, "mean_difference": 7.95, "mean_absolute_difference_as_percent_of_the_mean_size": 15.2, "mean_absolute_difference_in_changes_between_members_as_percent_of_their_mean_size": 19.3}, "ωB97M-V in C-PCM against ωB97M-V": {"on_each_member's_sign": {"agree": 4, "disagree": 0}, "on_each_pair's_order": {"agree": 6, "disagree": 0}, "mean_difference": -4.33, "mean_absolute_difference_as_percent_of_the_mean_size": 8.7, "mean_absolute_difference_in_changes_between_members_as_percent_of_their_mean_size": 31.7}}}]}